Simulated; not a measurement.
{"material": "P2₁3 RuSi(110) on Fm-3m SrCl₂(110)", "family": "junctions of semiconductors and insulators", "design": {"substrate": "SrCl2", "film": "RuSi", "fit": 1}, "method": "One abrupt interface between two stoichiometric slabs in vacuum, at 0 K, with the film strained to the substrate. Indices are on the axes of each space group's standard setting. Each crystal was relaxed beforehand in r²SCAN+rVV10 in VASP. The learned potential PET-MAD ranked its faces and endings, and with D3 chose the arrangement, and but for magnetic metals and some other magnets set the film's thinning and inner displacements and each slab's far face, which DFT holds as they are. r²SCAN+rVV10 in our DFT code (PAW, 480 eV, dipole correction) relaxed up to 6 Å on each side of the interface, and the same atoms of each slab alone, for up to three pairs of endings. The values are those of the pair with the highest work of separation less the cost of its two cuts, which is the potential's less what the bare slabs gain in DFT. Band edges are those of the unstrained bulk crystals in HSE06, plus any spin–orbit shift from r²SCAN in VASP, lined up by the atoms' potentials in each slab's middle, and followed to the interface along any field there.", "check_against_measurements": {"summary": "The valence offsets were compared with published measurements on 103 pairs, whatever face was measured, and the conduction offsets on 40, many of them derived from measured gaps. They were 0.91 and 0.93 eV off (root mean square). Half of the valence offsets were within 0.38 eV, but 19 missed by over 1 eV, and the worst by 3.9 eV. Sorted afterwards, those with a face that is said to be made neutral by a partly filled plane, or with a warning of a field, did no better than predicting no change, and those with a gap of over 6 eV were about 1.2 eV off. The work and the dipole are unchecked. About a fifth of the library was added after this comparison: most of its magnets, ordered alloys and semimetals, every crystal of over 24 atoms, and those with Pr, Nd or a noble gas.", "properties": {"valence offset": {"bar": "missed, with a mean error in a change of 0.92 eV, against a bar of 0.35 and 1.76 for predicting no change", "least_change_taken_as_resolved": "0.95 eV"}, "conduction offset": {"bar": "missed, with a mean error in a change of 0.70 eV, against a bar of 0.35 and 1.42 for predicting no change", "least_change_taken_as_resolved": "0.95 eV"}}}, "known_limit": "Our DFT code often warns that a k-mesh, which is shifted off Γ, lacks the crystal's symmetry. For 107 bulk crystals with that warning, the HSE06 gaps were within 0.1 eV of VASP's. Its effect on the slabs is untested.", "warnings": ["Nothing tests how far the two crystals would react in time, or whether this interface could be grown. Other faces, endings or oxygen contents can give very different values."], "caution": "Some of these results are doubtful; see the notes after them.", "substrate": {"formula": "SrCl2", "space_group": "Fm-3m", "lattice_lengths_A": [6.962, 6.962, 6.962], "face": "(110)", "cells_in_the_ending": 1, "outer_planes_before_relaxing": "SrCl₂, SrCl₂ at 2.5 Å", "on_the_relaxed_bare_face": "each element's outermost atom lies at a depth of 0.0 Å for Cl and 0.3 Å for Sr", "hse06_gap_eV": 6.65, "r2scan_rvv10_gap_without_spin_orbit_coupling_eV": 5.85, "spin_orbit_coupling_included": true, "bare_ionisation_energy_eV": 7.21, "bare_electron_affinity_eV": 0.56}, "film": {"formula": "RuSi", "space_group": "P2_13", "lattice_lengths_A": [4.701, 4.701, 4.701], "face": "(110)", "cells_in_the_ending": 1, "outer_planes_before_relaxing": "Si, RuSi at 0.6 Å, Ru₂ at 1.4 Å, RuSi at 2.2 Å", "on_the_relaxed_bare_face": "each element's outermost atom lies at a depth of 0.0 Å for Si and 0.6 Å for Ru", "note": "The lattice lengths are the unstrained crystal's, and the bare levels the strained film's.", "hse06_gap_eV": 0.7, "r2scan_rvv10_gap_without_spin_orbit_coupling_eV": 0.3, "spin_orbit_coupling_included": true, "bare_ionisation_energy_eV": 5.13, "bare_electron_affinity_eV": 4.43}, "fit": "1 cell of RuSi(110) on 1 of SrCl₂(110), with [001] along [1-10], in 34.3 Å² and 80 atoms; the film is strained by +4.7% and +4.7% in the plane and −3.4% along its normal", "values": {"valence_offset_eV": 4.26, "conduction_offset_eV": -1.69, "work_of_separation_J_per_m2": 0.75, "shortest_distance_across_A": 2.3, "interface_dipole_eV": 2.18, "alignment": "straddling (type I), with the lower conduction edge in RuSi and the higher valence edge in RuSi"}, "standard_errors": {}, "definitions": {"valence_offset_eV": "The film's valence edge less the substrate's.", "conduction_offset_eV": "The film's conduction edge less the substrate's.", "work_of_separation_J_per_m2": "The energy to part the interface into two relaxed slabs, with the film still strained.", "shortest_distance_across_A": "The shortest distance between an atom of the substrate and one of the film.", "interface_dipole_eV": "How far joining raises the film's levels against the substrate's, from where a common vacuum level puts them."}, "search": ["the learned potential PET-MAD, with D3's dispersion, relaxed 32 placings, and has a work of separation of 0.74 J/m² for this one", "SrCl₂ ends, before relaxing and in one cell of its face, in SrCl₂, SrCl₂ at 2.5 Å", "RuSi ends, before relaxing and in one cell of its face, in Si, RuSi at 0.6 Å, Ru₂ at 1.4 Å, RuSi at 2.2 Å", "RuSi is chiral, and the search may have laid it in either hand"], "other_endings": [], "bonding": "shortest distance across 2.30 Å (Si–Cl, the film's atom first); contacts within 1.17 times their covalent radii and 0.7 Å of both atoms' shortest: Si–Cl 2.9 per nm² at 2.30 Å, Ru–Cl 2.9 per nm² at 2.75 Å, Ru–Sr 2.9 per nm² at 3.34 Å, Si–Sr 2.9 per nm² at 3.39 Å", "structure": {"cell_A": [[4.923, 0.0, 0.0], [0.0, 6.962, 0.0], [0.0, 0.0, 56.0]], "symbols": "Sr Cl Cl Sr Cl Cl Sr Cl Cl Sr Cl Cl Sr Cl Cl Sr Cl Cl Sr Cl Cl Sr Cl Cl Si Ru Si Ru Ru Ru Si Si Si Ru Si Ru Ru Ru Si Si Si Ru Si Ru Ru Ru Si Si Si Ru Si Ru Ru Ru Si Si Si Ru Si Ru Ru Ru Si Si Si Ru Si Ru Ru Ru Si Si Si Ru Si Ru Ru Ru Si Si", "substrate_atoms": 24, "positions_from_the_learned_potential_A": [[2.46, 3.48, 7.89], [4.92, 5.18, 7.58], [4.92, 1.79, 7.57], [0.0, 0.0, 10.0], [2.46, 1.72, 10.15], [2.46, 5.25, 10.15], [2.46, 3.48, 12.58], [0.0, 5.22, 12.58], [0.0, 1.74, 12.58], [0.0, 0.0, 15.04], [2.46, 1.74, 15.04], [2.46, 5.22, 15.04], [2.46, 3.48, 17.5], [0.0, 5.22, 17.5], [0.0, 1.74, 17.5], [0.0, 0.0, 19.96], [2.46, 1.74, 19.96], [2.46, 5.22, 19.96], [2.44, 3.5, 22.33], [0.05, 5.34, 22.56], [4.89, 1.89, 22.32], [4.73, 0.33, 24.84], [2.32, 1.76, 24.82], [2.74, 5.02, 25.03], [3.92, 3.38, 48.43], [1.53, 4.08, 47.88], [2.89, 6.18, 47.68], [0.45, 6.76, 47.18], [2.98, 1.6, 47.08], [4.03, 4.35, 46.34], [0.6, 2.18, 46.6], [1.35, 5.05, 45.77], [3.87, 6.91, 45.35], [1.58, 0.83, 44.75], [3.06, 2.75, 44.78], [0.37, 3.45, 43.98], [2.83, 5.15, 43.93], [4.06, 0.83, 43.2], [0.57, 5.81, 43.16], [1.34, 1.74, 42.58], [3.8, 3.4, 42.15], [1.6, 4.31, 41.53], [3.03, 6.29, 41.57], [0.37, 6.95, 40.78], [2.83, 1.67, 40.74], [4.06, 4.31, 39.98], [0.57, 2.33, 39.95], [1.34, 5.22, 39.37], [3.8, 6.88, 38.94], [1.6, 0.83, 38.32], [3.03, 2.81, 38.35], [0.37, 3.47, 37.57], [2.83, 5.15, 37.53], [4.06, 0.83, 36.77], [0.57, 5.81, 36.74], [1.34, 1.74, 36.16], [3.8, 3.4, 35.72], [1.6, 4.31, 35.11], [3.03, 6.29, 35.14], [0.37, 6.95, 34.35], [2.83, 1.67, 34.32], [4.06, 4.31, 33.56], [0.57, 2.33, 33.53], [1.34, 5.22, 32.95], [3.8, 6.88, 32.51], [1.6, 0.83, 31.9], [3.03, 2.81, 31.93], [0.38, 3.46, 31.16], [2.84, 5.16, 31.12], [4.04, 0.85, 30.35], [0.59, 5.85, 30.33], [1.43, 1.68, 29.74], [3.81, 3.47, 29.33], [1.61, 4.28, 28.74], [3.06, 6.36, 28.57], [0.46, 6.96, 28.01], [2.89, 1.78, 27.86], [4.1, 4.34, 27.17], [0.46, 2.37, 27.45], [1.25, 5.21, 26.72]], "relaxed_positions_A": [[2.46, 3.48, 7.89], [4.92, 5.18, 7.58], [4.92, 1.79, 7.57], [0.0, 0.0, 10.0], [2.46, 1.72, 10.15], [2.46, 5.25, 10.15], [2.46, 3.48, 12.58], [0.0, 5.22, 12.58], [0.0, 1.74, 12.58], [0.0, 0.0, 15.04], [2.46, 1.74, 15.04], [2.46, 5.22, 15.04], [2.46, 3.48, 17.5], [0.0, 5.22, 17.5], [0.0, 1.74, 17.5], [0.0, 0.0, 19.96], [2.46, 1.74, 19.96], [2.46, 5.22, 19.96], [2.44, 3.52, 22.37], [0.04, 5.36, 22.52], [4.88, 1.91, 22.27], [4.75, 0.31, 24.81], [2.33, 1.71, 24.66], [2.73, 5.03, 25.04], [3.94, 3.37, 48.53], [1.55, 4.07, 47.98], [2.92, 6.16, 47.78], [0.48, 6.74, 47.28], [3.01, 1.58, 47.19], [4.05, 4.33, 46.44], [0.63, 2.16, 46.71], [1.37, 5.04, 45.87], [3.89, 6.9, 45.46], [1.61, 0.81, 44.85], [3.09, 2.73, 44.89], [0.39, 3.43, 44.08], [2.85, 5.13, 44.03], [4.08, 0.81, 43.3], [0.59, 5.79, 43.27], [1.36, 1.72, 42.69], [3.83, 3.38, 42.25], [1.62, 4.29, 41.64], [3.05, 6.27, 41.67], [0.39, 6.93, 40.88], [2.85, 1.65, 40.84], [4.08, 4.29, 40.09], [0.59, 2.31, 40.05], [1.36, 5.2, 39.48], [3.83, 6.86, 39.04], [1.62, 0.81, 38.43], [3.05, 2.79, 38.46], [0.39, 3.45, 37.67], [2.85, 5.13, 37.63], [4.08, 0.81, 36.88], [0.59, 5.79, 36.84], [1.36, 1.72, 36.26], [3.83, 3.38, 35.83], [1.62, 4.29, 35.21], [3.05, 6.27, 35.25], [0.39, 6.93, 34.46], [2.85, 1.65, 34.42], [4.08, 4.29, 33.66], [0.59, 2.31, 33.63], [1.36, 5.2, 33.05], [3.83, 6.86, 32.62], [1.62, 0.81, 32.0], [3.05, 2.79, 32.03], [0.4, 3.43, 31.24], [2.85, 5.15, 31.22], [4.06, 0.8, 30.45], [0.6, 5.81, 30.42], [1.4, 1.67, 29.84], [3.82, 3.45, 29.44], [1.65, 4.33, 28.81], [3.08, 6.37, 28.63], [0.48, 6.98, 28.07], [2.88, 1.78, 28.0], [4.13, 4.27, 27.28], [0.5, 2.33, 27.45], [1.24, 5.21, 26.78]], "largest_force_eV_per_A": 0.073}, "notes_on_the_results": {"warnings": ["Alone, the slab of RuSi has states deep in its gap, as a face that isn't fully reconstructed does. Its bare levels, the dipole and the work may therefore be far from a real surface's, and so may the line-up where the crystals hardly bond.", "The joined cell has next to no gap in r²SCAN, so the offsets depend on how the states there are filled."]}, "run_times": ["structure search with the learned potential PET-MAD and D3 (80 atoms): 178 s on 16 vCPUs (AMD EPYC).", "r²SCAN+rVV10 potentials and edges of a bulk crystal in our DFT code, 2 runs (3 to 8 atoms): 4 to 6 s each on 16 vCPUs (AMD EPYC).", "HSE06 band edges of a bulk crystal in our DFT code, 2 runs (3 to 8 atoms): 5 to 9 s each on 16 vCPUs (AMD EPYC).", "r²SCAN+rVV10 relaxation of a slab in our DFT code, 3 runs (24 to 80 atoms): 16 to 185 s each on 16 vCPUs (Intel Xeon).", "r²SCAN+rVV10 single point of a slab in our DFT code, 3 runs (24 to 80 atoms): 17 to 143 s each on 16 vCPUs (Intel Xeon)."]}